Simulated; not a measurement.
{"series": "Adsorption of SiH(NMe2)3 on wurtzite ZnO(10-10)", "what_changes": "how the surface is ended", "about": "These values are gathered from the members' own records, and the series may have further members that aren't given here. A pair of members is compared in the methods that have both. The methods disagree on it if two put it in opposite orders, each by more than any stated margin, and it's otherwise too close to tell if one is within that margin. Signs are counted likewise. A percentage is null where the mean size is within the margin. Agreement between methods doesn't show that they're right.", "quantities": [{"quantity": "adsorption energy, in eV", "methods_and_checks": ["Plane-wave PAW DFT, with one adsorbate in a periodic slab's cell. A learned potential proposed the poses, r²SCAN+rVV10 relaxed the best, and the other functionals took its lowest structure, which they relaxed again on metals and left as it was elsewhere, so another form may be lower in them. Each value is for the lowest structure found in which the adsorbate stays whole, counted from the clean slab and the free adsorbate, and is negative for binding. A member that reacted in every start, or in effect in its lowest structure, is missing. Reactions weren't searched for and no barrier was calculated, so a member with no remark on a lower product may be only metastable too. Members can also differ in their cell, as each one's coverage shows, and unlike surfaces in their slab's thickness and in how fully they're ended."], "members": [{"member": "bare wurtzite ZnO(10-10)", "note": "0.7 per nm²; Si bonded to the surface's O at 1.70 Å, with 1 Si–N bond much stretched; the search also met a lower product of a reaction, at -2.87 eV in r²SCAN+rVV10; its class is unchecked against measurements; its own record has a doubt", "r²SCAN+rVV10": -2.46, "rev-vdW-DF2": -2.03, "RPBE-D3": -2.49, "HSE06-D3": -2.42, "ωB97M-V": -2.53}, {"member": "fluorinated wurtzite ZnO(10-10), with 11.9 F per nm²", "note": "0.7 per nm²; N bonded to the surface's Zn at 2.01 Å, with 1 Zn–O bond of the slab opened; counted from a metastable form of the clean slab; its class is unchecked against measurements", "r²SCAN+rVV10": -1.6, "rev-vdW-DF2": -1.42, "RPBE-D3": -1.5, "HSE06-D3": -1.54, "ωB97M-V": -1.61}, {"member": "hydroxylated wurtzite ZnO(10-10), with 3.0 terminal OH, 3.0 bridging OH and 3.0 H₂O per nm²", "note": "0.7 per nm²; hydrogen-bonded; its class is unchecked against measurements", "r²SCAN+rVV10": -0.86, "rev-vdW-DF2": -0.7, "RPBE-D3": -0.79, "HSE06-D3": -0.81, "ωB97M-V": -0.82}], "agreement": {"margin": 0.05, "all methods": {"on_each_member's_sign": {"agree": 3, "disagree": 0}, "on_each_pair's_order": {"agree": 3, "disagree": 0}}, "rev-vdW-DF2 against r²SCAN+rVV10": {"on_each_member's_sign": {"agree": 3, "disagree": 0}, "on_each_pair's_order": {"agree": 3, "disagree": 0}, "mean_difference": 0.257, "mean_absolute_difference_as_percent_of_the_mean_size": 15.7, "mean_absolute_difference_in_changes_between_members_as_percent_of_their_mean_size": 16.9}, "RPBE-D3 against r²SCAN+rVV10": {"on_each_member's_sign": {"agree": 3, "disagree": 0}, "on_each_pair's_order": {"agree": 3, "disagree": 0}, "mean_difference": 0.0467, "mean_absolute_difference_as_percent_of_the_mean_size": 4.1, "mean_absolute_difference_in_changes_between_members_as_percent_of_their_mean_size": 8.1}, "HSE06-D3 against r²SCAN+rVV10": {"on_each_member's_sign": {"agree": 3, "disagree": 0}, "on_each_pair's_order": {"agree": 3, "disagree": 0}, "mean_difference": 0.05, "mean_absolute_difference_as_percent_of_the_mean_size": 3.0, "mean_absolute_difference_in_changes_between_members_as_percent_of_their_mean_size": 1.3}, "ωB97M-V against r²SCAN+rVV10": {"on_each_member's_sign": {"agree": 3, "disagree": 0}, "on_each_pair's_order": {"agree": 3, "disagree": 0}, "mean_difference": -0.0133, "mean_absolute_difference_as_percent_of_the_mean_size": 2.4, "mean_absolute_difference_in_changes_between_members_as_percent_of_their_mean_size": 6.9}}}]}